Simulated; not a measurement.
{"formula": "LiPb2OsO6", "space_group": "P2_1/c", "property": "magnetic ground state among collinear orders", "method": {"name": "r²SCAN", "program": "dft", "known_error": "On oxides and halides that come out as metals without a U in our tests, it told rightly whether a magnet has a net moment or is an antiferromagnet in 25 of 44, and gave moments to 32 of 38 that have no magnetic order. Its competing phases and elements may have used any of our builds. Put on one zero, their energies agreed within 0.13 meV per atom in nine of ten, but about one magnetic run in fifty ended in another state."}, "notes": ["The moments are spins alone, and a site's is that within a sphere whose radius is about 0.4 of its atom's shortest bond. That holds only a third to three quarters of a 4d or 5d ion's spin.", "The values with spin–orbit coupling rest on a further run, with no atom moved and the spins started along c. All the others leave it out.", "The polarisation is averaged over about 0.1 eV.", "Without a U, r²SCAN can turn an insulating oxide or halide with moments into a metal.", "The magnetic orders were compared without spin–orbit coupling, which is strong on Os, and can change which is lowest.", "r²SCAN can give a metal moments that are too large, or that the real one lacks, and can choose the wrong order."], "caution": "Some of these results are doubtful; see the notes after them.", "structure": {"cell": {"a": 5.633, "b": 5.65, "c": 9.694, "beta": 125.5}, "sites": [["Li", "2a", 0, 0, 0], ["Pb", "4e", 0.2411, 0.0349, 0.7477], ["Os", "2d", 0.5, 0, 0.5], ["O", "4e", 0.1978, 0.2003, 0.4627], ["O", "4e", 0.2635, 0.7329, 0.4583], ["O", "4e", 0.3413, 0.0197, 0.2667]], "relaxed_in": "r²SCAN", "starting_structure": "a guess, made by putting other elements into another crystal's structure, and relaxing or resizing it with learned potentials"}, "values": {"magnetic_order": "ferromagnetic", "kind_of_order_is_decided_in_this_method": true, "net_moment_μB_per_formula_unit": 0.98, "magnetisation_T": 0.091, "site_moments_μB": {"Os": 0.5}, "spin_polarisation_at_fermi_level_percent": 84, "with_spin_orbit": {"sizes_of_spin_moments_μB": {"Os": 0.45}, "net_spin_moment_μB_per_formula_unit": 0.89}, "without_it_on_the_same_k_points": {"sizes_of_spin_moments_μB": {"Os": 0.49}, "net_spin_moment_μB_per_formula_unit": 0.97}, "list_of_orders": [{"order": "parallel spins", "energy_meV_per_magnetic_atom": 0}, {"order": "spins opposed in 1/4 of the Os–Os pairs at 5.61 Å, none at 5.63 Å and half at 5.65 Å", "energy_meV_per_magnetic_atom": 12.7}, {"order": "spins opposed in half of the Os–Os pairs at 5.61 Å, none at 5.63 Å and all at 5.65 Å (0.3 μB on Os)", "energy_meV_per_magnetic_atom": 24}, {"order": "spins opposed in half of the Os–Os pairs at 5.61 Å, all at 5.63 Å and all at 5.65 Å (0.3 μB on Os)", "energy_meV_per_magnetic_atom": 25}, {"order": "spins opposed in all of the Os–Os pairs at 5.61 Å, none at 5.63 Å and none at 5.65 Å (0.2 μB on Os)", "energy_meV_per_magnetic_atom": 35}]}, "ground_state": {"method": "r²SCAN", "program": "dft", "energy_above_hull_meV_per_atom": 0}, "notes_on_the_results": {"notes": ["By their coarse meshes of k-points, the list's energies can be several meV off.", "This is the lowest state found from ten collinear starts. The list's distances and energies, per Os, are from rougher runs with fewer k-points, on the structure relaxed from parallel spins. With the two compared states relaxed and with the full k-points, the best other state of short period (spins opposed in half of the pairs at 5.61 Å, all at 5.63 Å and all at 5.65 Å) lies 10.2 meV per Os higher. An order that turns over less often, as with two layers up and two down, or unevenly, as with one spin in four, lies closer to parallel spins, at +8.7 meV per Os with the full k-points, but isn't counted as the best other state. The list leaves out further states, from +25 up.", "The best other state, which lay at +25 meV per Os in the rougher runs, has relaxed into a structure that differs from the ground state's by a strain of up to 2.6% and shifts of up to 0.32 Å. A start with parallel spins that is relaxed from there reaches no clearly lower form.", "It isn't a half-metal: the minority spin has a gap of 0.60 eV, but the Fermi level lies 0.08 eV above it."]}}